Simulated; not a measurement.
{"formula": "AsPS4", "space_group": "P-1", "property": "effective masses", "method": {"name": "r²SCAN+rVV10 without spin–orbit coupling or phonons, as the bare bands' conductivity masses, averaged over each edge's carriers at 300 K", "program": "The DFT code and BoltzTraP2 26.3.1"}, "notes": ["A carrier's mass is the harmonic mean over directions.", "The distance to the next band is the least at one k-point, among the states within 0.1 eV of the edge.", "Coordinates of k are in the reciprocal axes of the conventional cell.", "The remaining notes are on the crystal's structure and ground state.", "The gap in r²SCAN+rVV10 is typically 20 to 30% too narrow, by our tests."], "caution": "Some of these results are doubtful; see the notes after them.", "structure": {"cell": {"a": 6.084, "b": 12.941, "c": 22.266, "alpha": 89.9, "beta": 89.97, "gamma": 88.67}, "sites": [["As", "2i", 0.13, 0.0205, 0.1805], ["As", "2i", 0.1463, 0.7188, 0.4206], ["As", "2i", 0.157, 0.5116, 0.1493], ["As", "2i", 0.3433, 0.5195, 0.6802], ["As", "2i", 0.3566, 0.219, 0.9207], ["As", "2i", 0.3663, 0.0113, 0.6494], ["P", "2i", 0.1144, 0.0599, 0.3227], ["P", "2i", 0.1329, 0.7043, 0.0578], ["P", "2i", 0.1424, 0.4865, 0.3691], ["P", "2i", 0.3556, 0.5585, 0.8226], ["P", "2i", 0.3725, 0.2044, 0.5583], ["P", "2i", 0.384, 0.9869, 0.869], ["S", "2i", 0.0435, 0.9165, 0.3], ["S", "2i", 0.0529, 0.7424, 0.1412], ["S", "2i", 0.059, 0.5919, 0.3081], ["S", "2i", 0.1352, 0.5929, 0.6038], ["S", "2i", 0.1432, 0.5781, 0.894], ["S", "2i", 0.1476, 0.2944, 0.9962], ["S", "2i", 0.1567, 0.3009, 0.5125], ["S", "2i", 0.1696, 0.8605, 0.6495], ["S", "2i", 0.1791, 0.8696, 0.8443], ["S", "2i", 0.2075, 0.6348, 0.7504], ["S", "2i", 0.2541, 0.1366, 0.2504], ["S", "2i", 0.2339, 0.0564, 0.943], ["S", "2i", 0.2347, 0.0589, 0.5562], ["S", "2i", 0.2853, 0.5564, 0.443], ["S", "2i", 0.2847, 0.5587, 0.0561], ["S", "2i", 0.3248, 0.0791, 0.394], ["S", "2i", 0.331, 0.0922, 0.1035], ["S", "2i", 0.3401, 0.7997, 0.0114], ["S", "2i", 0.3485, 0.7939, 0.4962], ["S", "2i", 0.3595, 0.3696, 0.3444], ["S", "2i", 0.3697, 0.361, 0.1496], ["S", "2i", 0.4411, 0.4152, 0.7999], ["S", "2i", 0.4489, 0.2416, 0.6419], ["S", "2i", 0.4568, 0.0918, 0.8077]], "relaxed_in": "r²SCAN+rVV10", "starting_structure": "a guess, made by putting other elements into another crystal's structure, and relaxing or resizing it with learned potentials"}, "values": {"electron_mass_mₑ": 3.5, "electron_masses_by_direction_mₑ": {"at 9° from the normal to the bc plane": 2.5, "at 9° from b": 2.9, "along c": 8.6}, "electron_density_of_states_mass_mₑ": 4.0, "effective_density_of_conduction_states_at_300_K_per_cm3": 2e+20, "conduction_bottom_at": "zone-boundary point k = (0.5, 0, 0)", "distance_to_the_next_conduction_band_eV": 0.0, "hole_mass_mₑ": 5.4, "hole_masses_by_direction_mₑ": {"at 9° from b": 3.8, "at 9° from the normal to the bc plane": 4.6, "at 2° from the normal to the ab plane": 13}, "hole_density_of_states_mass_mₑ": 6.1, "effective_density_of_valence_states_at_300_K_per_cm3": 3.8e+20, "valence_top_at": "near k = (0.27, 0.02, −0.09)", "distance_to_the_next_valence_band_eV": 0.0}, "ground_state": {"method": "r²SCAN+rVV10", "program": "dft", "energy_above_hull_meV_per_atom": 0, "magnetic_order": "none"}, "notes_on_the_results": {"notes": ["The valence band comes within 0.02 eV of its top at the zone-boundary point k = (0.5, 0, 0) too."], "on_the_method": {"known_error": "We have no test on bands as narrow as its electrons' and holes', whose masses depend strongly on the functional, and whose real carriers often hop as small polarons."}}, "run_times": {"this_property": ["r²SCAN+rVV10 single point with band energies, 6 runs (72 atoms, 6 k-points): from 10 s (bands at 1 k-point) to 9.1 min (bands at 320 k-points) on 16 vCPUs, summing to 22 min.", "BoltzTraP2, band interpolation and Boltzmann transport (72 atoms, 29 bands, 397 irreducible k-points): 4 s on 4 vCPUs (Intel Xeon).", "Together these used 5.9 vCPU-hours."]}}